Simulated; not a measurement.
{"material": "Pnnm PtO₂(110) on Fm-3m CsH(100)", "family": "junctions of semiconductors and insulators", "design": {"substrate": "CsH", "film": "PtO2", "fit": 1}, "method": "One abrupt interface between two stoichiometric slabs in vacuum, at 0 K, with the film strained to the substrate. Indices are on the axes of each space group's standard setting. Each crystal was relaxed beforehand in r²SCAN+rVV10 in VASP. The learned potential PET-MAD ranked its faces and endings, and with D3 chose the arrangement, and but for magnetic metals and some other magnets set the film's thinning and inner displacements and each slab's far face, which DFT holds as they are. r²SCAN+rVV10 in our DFT code (PAW, 480 eV, dipole correction) relaxed up to 6 Å on each side of the interface, and the same atoms of each slab alone, for up to three pairs of endings. The values are those of the pair with the highest work of separation less the cost of its two cuts, which is the potential's less what the bare slabs gain in DFT. Band edges are those of the unstrained bulk crystals in HSE06, plus any spin–orbit shift from r²SCAN in VASP, lined up by the atoms' potentials in each slab's middle, and followed to the interface along any field there.", "check_against_measurements": {"summary": "The valence offsets were compared with published measurements on 103 pairs, whatever face was measured, and the conduction offsets on 40, many of them derived from measured gaps. They were 0.91 and 0.93 eV off (root mean square). Half of the valence offsets were within 0.38 eV, but 19 missed by over 1 eV, and the worst by 3.9 eV. Sorted afterwards, those with a face that is said to be made neutral by a partly filled plane, or with a warning of a field, did no better than predicting no change, and those with a gap of over 6 eV were about 1.2 eV off. The work and the dipole are unchecked. About a fifth of the library was added after this comparison: most of its magnets, ordered alloys and semimetals, every crystal of over 24 atoms, and those with Pr, Nd or a noble gas.", "properties": {"valence offset": {"bar": "missed, with a mean error in a change of 0.92 eV, against a bar of 0.35 and 1.76 for predicting no change", "least_change_taken_as_resolved": "0.95 eV"}, "conduction offset": {"bar": "missed, with a mean error in a change of 0.70 eV, against a bar of 0.35 and 1.42 for predicting no change", "least_change_taken_as_resolved": "0.95 eV"}}}, "known_limit": "Our DFT code often warns that a k-mesh, which is shifted off Γ, lacks the crystal's symmetry. For 107 bulk crystals with that warning, the HSE06 gaps were within 0.1 eV of VASP's. Its effect on the slabs is untested.", "warnings": ["Nothing tests how far the two crystals would react in time, or whether this interface could be grown. Other faces, endings or oxygen contents can give very different values."], "caution": "Some of these results are doubtful; see the notes after them.", "substrate": {"formula": "CsH", "space_group": "Fm-3m", "lattice_lengths_A": [6.315, 6.315, 6.315], "face": "(100)", "cells_in_the_ending": 1, "outer_planes_before_relaxing": "CsH, CsH at 3.2 Å", "on_the_relaxed_bare_face": "each element's outermost atom lies at a depth of 0.0 Å for Cs and 0.1 Å for H", "hse06_gap_eV": 3.22, "r2scan_rvv10_gap_without_spin_orbit_coupling_eV": 2.56, "spin_orbit_coupling_included": true, "bare_ionisation_energy_eV": 3.56, "bare_electron_affinity_eV": 0.34}, "film": {"formula": "PtO2", "space_group": "Pnnm", "lattice_lengths_A": [4.501, 4.525, 3.154], "face": "(110)", "cells_in_the_ending": 1, "outer_planes_before_relaxing": "O, O at 0.9 Å, Pt₂ at 1.2 Å, O at 1.5 Å", "on_the_relaxed_bare_face": "each element's outermost atom lies at a depth of 0.0 Å for O and 1.2 Å for Pt", "note": "The lattice lengths are the unstrained crystal's, and the bare levels the strained film's.", "hse06_gap_eV": 2.11, "r2scan_rvv10_gap_without_spin_orbit_coupling_eV": 0.87, "spin_orbit_coupling_included": true, "bare_ionisation_energy_eV": 8.23, "bare_electron_affinity_eV": 6.12}, "fit": "2 cells of PtO₂(110) on 2 of CsH(100), with [1-10] along [001], in 39.9 Å² and 108 atoms; the film is strained by +0.1% and −1.1% in the plane and +0.4% along its normal", "values": {"valence_offset_eV": -1.16, "conduction_offset_eV": -2.27, "work_of_separation_J_per_m2": 0.87, "shortest_distance_across_A": 3.03, "interface_dipole_eV": 3.51, "alignment": "staggered (type II), with the lower conduction edge in PtO₂ and the higher valence edge in CsH"}, "standard_errors": {}, "definitions": {"valence_offset_eV": "The film's valence edge less the substrate's.", "conduction_offset_eV": "The film's conduction edge less the substrate's.", "work_of_separation_J_per_m2": "The energy to part the interface into two relaxed slabs, with the film still strained.", "shortest_distance_across_A": "The shortest distance between an atom of the substrate and one of the film.", "interface_dipole_eV": "How far joining raises the film's levels against the substrate's, from where a common vacuum level puts them."}, "search": ["the learned potential PET-MAD, with D3's dispersion, relaxed 32 placings, and has a work of separation of 0.95 J/m² for this one", "CsH ends, before relaxing and in one cell of its face, in CsH, CsH at 3.2 Å", "PtO₂ ends, before relaxing and in one cell of its face, in O, O at 0.9 Å, Pt₂ at 1.2 Å, O at 1.5 Å"], "other_endings": [], "bonding": "shortest distance across 3.03 Å (O–Cs, the film's atom first); contacts within 1.17 times their covalent radii and 0.7 Å of both atoms' shortest: O–Cs 15.0 per nm² at 3.03–3.25 Å, Pt–Cs 5.0 per nm² at 3.66–3.70 Å", "structure": {"cell_A": [[4.465, 4.465, 0.0], [-4.465, 4.465, 0.0], [0.0, 0.0, 53.76]], "symbols": "Cs H Cs H Cs H Cs H Cs H Cs H Cs H Cs H Cs H Cs H Cs H Cs H O O Pt Pt O O O O Pt Pt O O O O Pt Pt O O O O Pt Pt O O O O Pt Pt O O O O Pt Pt O O O O Pt Pt O O O O Pt Pt O O O O Pt Pt O O O O Pt Pt O O O O Pt Pt O O O O Pt Pt O O O O Pt Pt O O O O Pt Pt O O", "substrate_atoms": 24, "positions_from_the_learned_potential_A": [[-2.23, 6.7, 6.71], [-0.01, 4.46, 6.78], [-4.45, 4.47, 9.87], [2.22, 2.23, 9.85], [2.23, 2.23, 13.03], [0.0, 0.0, 13.03], [0.0, 0.0, 16.19], [-2.23, 6.7, 16.19], [-2.21, 6.71, 19.62], [0.02, 0.02, 19.13], [0.01, 0.06, 23.29], [2.28, 2.35, 22.58], [2.23, 6.7, 6.71], [-0.01, 8.92, 6.78], [0.01, 4.47, 9.87], [2.22, 6.7, 9.85], [-2.23, 2.23, 13.03], [0.0, 4.47, 13.03], [0.0, 4.47, 16.19], [2.23, 6.7, 16.19], [2.23, 6.68, 19.61], [-0.02, 4.44, 19.12], [-0.07, 4.45, 23.34], [2.09, 6.63, 22.56], [-0.12, 2.17, 47.05], [2.51, 2.58, 46.23], [2.24, 4.54, 45.87], [1.13, 1.19, 45.86], [4.21, 4.27, 45.66], [0.19, 2.48, 44.61], [2.0, 4.29, 43.86], [0.24, 0.3, 42.97], [-0.03, 2.26, 42.65], [3.32, 3.38, 42.64], [1.94, 1.99, 42.33], [2.42, 4.71, 41.43], [-0.24, 2.04, 40.66], [2.48, 2.54, 39.78], [2.21, 4.5, 39.44], [1.1, 1.15, 39.44], [4.18, 4.22, 39.12], [0.2, 2.49, 38.23], [2.0, 4.28, 37.46], [0.26, 0.31, 36.57], [-0.01, 2.27, 36.24], [3.34, 3.39, 36.24], [1.96, 2.0, 35.91], [2.45, 4.73, 35.02], [-0.22, 2.06, 34.25], [2.5, 2.56, 33.37], [2.23, 4.52, 33.04], [1.12, 1.17, 33.04], [4.2, 4.25, 32.71], [0.22, 2.51, 31.82], [2.03, 4.31, 31.05], [0.28, 0.33, 30.15], [0.01, 2.29, 29.82], [3.36, 3.41, 29.84], [1.98, 2.03, 29.49], [2.42, 4.7, 28.63], [-0.22, 2.07, 27.86], [2.41, 2.46, 26.56], [2.14, 4.43, 26.58], [1.03, 1.08, 26.61], [4.11, 4.16, 26.32], [-0.04, 2.24, 25.37], [-2.35, 4.4, 47.05], [0.28, 4.81, 46.23], [0.01, 6.77, 45.87], [-1.11, 3.42, 45.86], [1.97, 6.5, 45.66], [-2.05, 4.71, 44.61], [-0.23, 6.52, 43.86], [-1.99, 2.53, 42.97], [-2.26, 4.49, 42.65], [1.09, 5.61, 42.64], [-0.3, 4.22, 42.33], [0.19, 6.94, 41.43], [-2.47, 4.27, 40.66], [0.24, 4.77, 39.78], [-0.02, 6.73, 39.44], [-1.14, 3.38, 39.44], [1.95, 6.46, 39.12], [-2.03, 4.72, 38.23], [-0.23, 6.52, 37.46], [-1.98, 2.55, 36.57], [-2.24, 4.51, 36.24], [1.11, 5.62, 36.24], [-0.28, 4.23, 35.91], [0.21, 6.97, 35.02], [-2.45, 4.29, 34.25], [0.27, 4.79, 33.37], [0.0, 6.75, 33.04], [-1.11, 3.4, 33.04], [1.97, 6.48, 32.71], [-2.01, 4.75, 31.82], [-0.21, 6.54, 31.05], [-1.95, 2.56, 30.15], [-2.22, 4.53, 29.82], [1.12, 5.64, 29.84], [-0.26, 4.26, 29.49], [0.19, 6.94, 28.63], [-2.45, 4.31, 27.86], [0.16, 4.69, 26.52], [-0.09, 6.66, 26.58], [-1.23, 3.29, 26.6], [1.86, 6.38, 26.28], [-2.28, 4.48, 25.37]], "relaxed_positions_A": [[-2.23, 6.7, 6.71], [-0.01, 4.46, 6.78], [-4.45, 4.47, 9.87], [2.22, 2.23, 9.85], [2.23, 2.23, 13.03], [0.0, 0.0, 13.03], [0.0, 0.0, 16.19], [-2.23, 6.7, 16.19], [-2.22, 6.71, 19.49], [0.01, 0.01, 19.26], [0.03, 0.08, 23.21], [2.25, 2.3, 22.39], [2.23, 6.7, 6.71], [-0.01, 8.92, 6.78], [0.01, 4.47, 9.87], [2.22, 6.7, 9.85], [-2.23, 2.23, 13.03], [0.0, 4.47, 13.03], [0.0, 4.47, 16.19], [2.23, 6.7, 16.19], [2.22, 6.69, 19.47], [-0.01, 4.46, 19.25], [-0.08, 4.43, 23.26], [2.18, 6.69, 22.41], [-0.12, 2.17, 47.04], [2.51, 2.58, 46.22], [2.24, 4.54, 45.86], [1.13, 1.19, 45.85], [4.2, 4.27, 45.65], [0.19, 2.48, 44.6], [2.0, 4.29, 43.85], [0.24, 0.3, 42.96], [-0.03, 2.26, 42.64], [3.32, 3.38, 42.64], [1.94, 1.99, 42.32], [2.42, 4.71, 41.42], [-0.24, 2.04, 40.65], [2.48, 2.54, 39.77], [2.21, 4.5, 39.43], [1.09, 1.15, 39.43], [4.18, 4.22, 39.11], [0.2, 2.49, 38.22], [2.0, 4.28, 37.45], [0.25, 0.32, 36.56], [-0.01, 2.28, 36.23], [3.34, 3.39, 36.23], [1.95, 2.0, 35.9], [2.44, 4.74, 35.02], [-0.22, 2.06, 34.24], [2.5, 2.56, 33.36], [2.23, 4.52, 33.03], [1.12, 1.17, 33.03], [4.2, 4.25, 32.7], [0.22, 2.51, 31.81], [2.02, 4.31, 31.04], [0.28, 0.34, 30.16], [0.01, 2.29, 29.81], [3.36, 3.41, 29.85], [1.98, 2.03, 29.45], [2.43, 4.71, 28.65], [-0.22, 2.07, 27.84], [2.4, 2.45, 26.5], [2.13, 4.42, 26.65], [1.02, 1.07, 26.59], [4.1, 4.15, 26.33], [-0.05, 2.23, 25.34], [-2.36, 4.41, 47.04], [0.28, 4.81, 46.22], [0.0, 6.77, 45.86], [-1.11, 3.42, 45.85], [1.97, 6.5, 45.65], [-2.05, 4.72, 44.6], [-0.23, 6.52, 43.85], [-1.99, 2.53, 42.96], [-2.26, 4.5, 42.64], [1.09, 5.61, 42.64], [-0.3, 4.23, 42.32], [0.19, 6.94, 41.42], [-2.48, 4.27, 40.65], [0.24, 4.77, 39.77], [-0.02, 6.73, 39.43], [-1.14, 3.38, 39.43], [1.94, 6.46, 39.11], [-2.03, 4.72, 38.22], [-0.23, 6.52, 37.45], [-1.98, 2.55, 36.56], [-2.24, 4.51, 36.23], [1.11, 5.62, 36.23], [-0.28, 4.24, 35.9], [0.21, 6.97, 35.02], [-2.45, 4.3, 34.24], [0.27, 4.79, 33.36], [0.0, 6.75, 33.03], [-1.12, 3.4, 33.03], [1.97, 6.48, 32.7], [-2.01, 4.75, 31.81], [-0.21, 6.54, 31.04], [-1.95, 2.57, 30.16], [-2.23, 4.53, 29.81], [1.13, 5.64, 29.85], [-0.26, 4.26, 29.45], [0.2, 6.95, 28.65], [-2.45, 4.3, 27.84], [0.16, 4.68, 26.49], [-0.1, 6.65, 26.65], [-1.23, 3.29, 26.59], [1.85, 6.37, 26.32], [-2.29, 4.47, 25.34]], "largest_force_eV_per_A": 0.057}, "notes_on_the_results": {"warnings": ["The slab of CsH carries a field, by which its levels are put 0.27 eV higher at the interface than in its middle. The values are less sure for that.", "Alone, the slab of PtO₂ has states deep in its gap, as a face that isn't fully reconstructed does. Its bare levels, the dipole and the work may therefore be far from a real surface's, and so may the line-up where the crystals hardly bond.", "The joined cell has next to no gap in r²SCAN, so the offsets depend on how the states there are filled."]}, "run_times": ["structure search with the learned potential PET-MAD and D3 (108 atoms): 249 s on 16 vCPUs (AMD EPYC).", "r²SCAN+rVV10 potentials and edges of a bulk crystal in our DFT code, 2 runs (2 to 6 atoms): 3 to 5 s each on 16 vCPUs (AMD EPYC).", "HSE06 band edges of a bulk crystal in our DFT code, 2 runs (2 to 6 atoms): 4 to 6 s each on 16 vCPUs (AMD EPYC).", "r²SCAN+rVV10 relaxation of a slab in our DFT code, 3 runs (24 to 108 atoms): 30 to 727 s each on 16 vCPUs (Intel Xeon).", "r²SCAN+rVV10 single point of a slab in our DFT code, 3 runs (24 to 108 atoms): 14 to 219 s each on 16 vCPUs (Intel Xeon)."]}